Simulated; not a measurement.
{"series": "Wet etching by H₂PO₄⁻, with 3 further water molecules: MO₂(OH)–OMO₂OH", "what_changes": "the element M", "about": "These values are gathered from the members' own records, and the series may have further members that aren't given here. A pair of members is compared in the methods that have both. The methods disagree on it if two put it in opposite orders, each by more than any stated margin, and it's otherwise too close to tell if one is within that margin. Signs are counted likewise. A percentage is null where the mean size is within the margin. Agreement between methods doesn't show that they're right.", "quantities": [{"quantity": "the free-energy barrier at 25 °C, in kJ/mol, as the largest rise from the separate reactants, their complex or an intermediate", "methods_and_checks": ["Each cluster is a free molecule, whose name gives the bond that breaks after a dash, or as atoms 1 and 2 of its SMILES, and one step's rate isn't a film's etch rate. The functionals' values are def2-TZVPD single points by PySCF 2.15.1, in SMD water unless another continuum is named, on B3LYP-D4's structures, which a learned potential proposed, and with B3LYP-D4's vibrations. Any CCSD(T) is Psi4 1.11's DLPNO, with MP2's correction to the basis limit and ωB97M-V's solvation. The separate reactants are the cluster alone, and the etchant with its waters, each at 1 mol/L but for water, which is pure. Every method's barrier is along the path whose top is the lowest found by ωB97M-V, though it may start from a minimum beside that path, and every method's highest free energy is on that same path, which needn't be the lowest by the other methods. These calculations missed their check against measurements. ωB97M-V's barriers are 13 kJ/mol (17%) off on average for molecules in water, and order 49 of 53 clearly different pairs rightly, but its differences are about as far off as the measured ones are large. Against films' etch rates it's 27 kJ/mol (30%) off for Si, Ge and their compounds, and 44 (54%) too low for metals' oxides. It orders only 24 of 35 clear pairs of films rightly, and wrongly makes nitride faster than silica in dilute HF, and Ge slower than Si in H₂O₂.", "A metal starts with at most four neighbours here, fewer than it has in many solids, and so may react far more easily than its film. Its levels include its uptake of water, which is taken to be fast, so they aren't like for like with a nonmetal's. It can take up only the case's own few waters, which it shares with any second metal, so it may still have too few."], "members": [{"member": "MoO₂(OH)–OMoO₂OH", "note": "Binding first. Its record lists a doubt.", "ωB97M-V": 31.7, "LC-ωPBE-D3(BJ)": 33.8, "ωB97M-V in C-PCM": 34.6}, {"member": "WO₂(OH)–OWO₂OH", "note": "Binding first.", "ωB97M-V": 36.6, "r²SCAN-D4": 44.8, "LC-ωPBE-D3(BJ)": 41.0, "ωB97M-V in C-PCM": 31.6}]}, {"quantity": "the path's highest free energy above the separate reactants at 25 °C, in kJ/mol", "methods_and_checks": ["Each cluster is a free molecule, whose name gives the bond that breaks after a dash, or as atoms 1 and 2 of its SMILES, and one step's rate isn't a film's etch rate. The functionals' values are def2-TZVPD single points by PySCF 2.15.1, in SMD water unless another continuum is named, on B3LYP-D4's structures, which a learned potential proposed, and with B3LYP-D4's vibrations. Any CCSD(T) is Psi4 1.11's DLPNO, with MP2's correction to the basis limit and ωB97M-V's solvation. The separate reactants are the cluster alone, and the etchant with its waters, each at 1 mol/L but for water, which is pure. Every method's barrier is along the path whose top is the lowest found by ωB97M-V, though it may start from a minimum beside that path, and every method's highest free energy is on that same path, which needn't be the lowest by the other methods. These calculations missed their check against measurements. ωB97M-V's barriers are 13 kJ/mol (17%) off on average for molecules in water, and order 49 of 53 clearly different pairs rightly, but its differences are about as far off as the measured ones are large. Against films' etch rates it's 27 kJ/mol (30%) off for Si, Ge and their compounds, and 44 (54%) too low for metals' oxides. It orders only 24 of 35 clear pairs of films rightly, and wrongly makes nitride faster than silica in dilute HF, and Ge slower than Si in H₂O₂.", "A metal starts with at most four neighbours here, fewer than it has in many solids, and so may react far more easily than its film. Its levels include its uptake of water, which is taken to be fast, so they aren't like for like with a nonmetal's. It can take up only the case's own few waters, which it shares with any second metal, so it may still have too few."], "members": [{"member": "MoO₂(OH)–OMoO₂OH", "ωB97M-V": -6.7, "LC-ωPBE-D3(BJ)": -12.4, "ωB97M-V in C-PCM": -36.9}, {"member": "WO₂(OH)–OWO₂OH", "ωB97M-V": -35.4, "r²SCAN-D4": -36.7, "LC-ωPBE-D3(BJ)": -37.9, "ωB97M-V in C-PCM": -86.8}]}]}